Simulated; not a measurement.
{"series": "Substitutional In at the 1/2⟨111⟩ 71° mixed dislocation in bcc elements", "what_changes": "the host", "about": "These values are gathered from the members' own records, and the series may have further members that aren't given here. A pair of members is compared in the methods that have both. The methods disagree on it if two put it in opposite orders, each by more than any stated margin, and it's otherwise too close to tell if one is within that margin. Signs are counted likewise. A percentage is null where the mean size is within the margin. Agreement between methods doesn't show that they're right.", "quantities": [{"quantity": "the binding energy at the best place found, in eV (positive for attraction)", "methods_and_checks": ["Plane-wave PAW DFT, on periodic arrays of dislocations 1 to 4 nm apart. PBEsol relaxed the structures, or RPBE those of Fe, Co and Ni, and the other methods are single points. This kind of calculation narrowly missed its check against measurements. r²SCAN gave 9 of 13 bindings within a factor of 1.5 (median error 18%), while H in Al, N in Fe, O in Ta and Ag in Al were 36 to 70% too weak. Differences between like cases had 13 of 16 signs right, but a median error of 53%, where 50% was allowed. That covers only the hosts Al, Fe, Ni, Cu, Ag, Ta and W."], "members": [{"member": "Nb", "note": "Its record lists doubts.", "PBEsol": 0.02, "r²SCAN": -0.03, "RPBE": 0.07}, {"member": "Mo", "PBEsol": 0.87, "r²SCAN": 0.9, "RPBE": 0.9}, {"member": "Ta", "PBEsol": 0.11, "r²SCAN": 0.07}, {"member": "W", "PBEsol": 1.16, "r²SCAN": 1.2, "RPBE": 1.18}]}]}